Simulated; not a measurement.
{"formula": "LiNb3O8", "space_group": "C2/c", "property": "phonon spectrum", "method": {"name": "harmonic phonons by finite displacements in r²SCAN", "program": "The DFT code for the forces and phonopy 4.13 for the interpolation, with our own scripts for the force constants and sums", "known_error": "In our tests of r²SCAN on insulators without moments, the highest optical frequency at Γ, without any longitudinal shift, was typically 1.3% from the measured one (91 crystals) and the entropy at 298 K 1.2% (62), with nine in ten within about 6 and 4%, but one soft polar mode was 30% too low."}, "notes": ["The force constants are from frozen waves at 6 distinct wavevectors, on a superlattice that is at least 10 Å across.", "The LO–TO splitting is from Born charges and ε∞ found by perturbation theory with r²SCAN.", "The optical frequencies at Γ are without the shift of the longitudinal modes.", "The sums over the modes are given whether or not the crystal survives to each temperature, and leave out anharmonicity and thermal expansion.", "An instability between the calculated wavevectors could be missed, as could a weak one to a uniform strain.", "The Debye temperature is that of a Debye spectrum with the same mean frequency, and can lie far from the usual one, which rests on the sound waves.", "Wavevectors q are in the reciprocal axes of the conventional cell. After ≡ comes the shortest equivalent one.", "The remaining notes are on the crystal's structure and ground state.", "In a wide-gap oxide of Ti, V, Nb, Ta, Mo or W, the gap in r²SCAN is typically 0 to 15% below the measured edge of absorption, by our tests."], "caution": "Some of these results are doubtful; see the notes after them.", "values": {"has_imaginary_modes": false, "highest_frequency_cm-1": 905, "optical_frequencies_at_gamma_cm-1": [68, 106, 120, 129, 161, 161, 170, 182, 185, 186, 188, 195, 196, 204, 208, 210, 214, 216, 225, 228, 241, 243, 250, 259, 260, 283, 284, 287, 292, 309, 313, 316, 331, 339, 339, 341, 356, 364, 379, 380, 403, 408, 413, 416, 420, 428, 430, 451, 452, 474, 484, 499, 523, 544, 558, 560, 569, 576, 615, 629, 636, 643, 679, 710, 820, 823, 854, 880, 891], "highest_longitudinal_frequency_at_gamma_cm-1": 897, "frequencies_at_zone_boundary_cm-1": {"q = (1, 0, 0) ≡ (0, 1, 0)": [58, 61, 105, 111, 111, 123, 137, 139, 156, 158, 164, 175, 186, 192, 198, 205, 210, 214, 219, 221, 225, 232, 233, 237, 245, 248, 259, 270, 274, 277, 277, 291, 312, 322, 326, 330, 334, 350, 358, 360, 368, 374, 381, 391, 391, 397, 426, 434, 439, 457, 463, 463, 478, 488, 499, 550, 551, 551, 567, 570, 619, 624, 662, 670, 675, 676, 789, 829, 850, 855, 889, 905], "q = (1/2, 1/2, 0)": [61, 63, 67, 84, 115, 119, 142, 151, 156, 158, 161, 177, 181, 190, 200, 202, 204, 212, 218, 220, 227, 236, 238, 244, 250, 252, 255, 262, 279, 280, 285, 291, 314, 320, 328, 329, 336, 344, 346, 367, 368, 383, 384, 389, 405, 411, 418, 421, 441, 447, 460, 465, 481, 483, 502, 516, 556, 557, 558, 573, 614, 619, 638, 675, 678, 686, 812, 814, 854, 854, 889, 898], "q = (1/2, 1/2, 1/2)": [74, 78, 98, 101, 118, 129, 140, 144, 157, 162, 169, 180, 188, 190, 193, 194, 209, 211, 214, 217, 220, 229, 239, 246, 250, 257, 263, 274, 276, 278, 298, 306, 309, 319, 334, 336, 340, 340, 351, 351, 362, 372, 375, 386, 393, 405, 407, 419, 440, 444, 445, 456, 476, 481, 502, 518, 535, 538, 584, 596, 602, 608, 637, 644, 689, 700, 802, 836, 840, 846, 879, 885], "q = (1, 0, 1/2)": [74, 74, 101, 101, 124, 124, 151, 151, 164, 164, 176, 176, 188, 188, 200, 200, 202, 202, 229, 229, 239, 239, 241, 241, 248, 248, 255, 255, 271, 271, 295, 295, 314, 314, 324, 324, 340, 340, 355, 355, 363, 363, 384, 384, 396, 396, 416, 416, 442, 442, 454, 454, 470, 470, 514, 514, 544, 544, 588, 588, 606, 606, 638, 638, 703, 703, 820, 820, 836, 836, 888, 888], "q = (0, 0, 1/2)": [79, 79, 100, 100, 110, 110, 139, 139, 159, 159, 176, 176, 181, 181, 193, 193, 211, 211, 217, 217, 232, 232, 238, 238, 261, 261, 270, 270, 279, 279, 307, 307, 319, 319, 328, 328, 339, 339, 354, 354, 367, 367, 387, 387, 401, 401, 416, 416, 430, 430, 452, 452, 483, 483, 508, 508, 530, 530, 581, 581, 614, 614, 646, 646, 680, 680, 834, 834, 840, 840, 876, 876]}, "dispersion_cm-1": {"(ζ, 0, 0)": {"ζ = 0": [0, 0, 0, 68, 106, 120, 129, 161, 161, 170, 182, 185, 186, 188, 195, 198, 204, 208, 210, 216, 225, 228, 233, 241, 250, 257, 259, 283, 284, 287, 292, 292, 310, 316, 326, 331, 339, 339, 352, 356, 364, 379, 380, 403, 408, 413, 416, 424, 429, 451, 452, 461, 482, 484, 499, 523, 544, 558, 560, 576, 615, 629, 636, 643, 679, 710, 820, 823, 854, 864, 880, 891], "ζ = 1/2*": [58, 62, 77, 85, 112, 126, 129, 146, 152, 160, 168, 170, 186, 189, 196, 201, 204, 215, 220, 221, 222, 234, 238, 241, 246, 258, 258, 263, 275, 277, 289, 292, 314, 318, 324, 337, 341, 347, 350, 360, 366, 373, 386, 396, 404, 407, 417, 431, 432, 455, 457, 473, 477, 482, 493, 522, 555, 555, 559, 576, 613, 634, 642, 656, 675, 698, 806, 826, 849, 855, 883, 900], "ζ = 1": [58, 61, 105, 111, 111, 123, 137, 139, 156, 158, 164, 175, 186, 192, 198, 205, 210, 214, 219, 221, 225, 232, 233, 237, 245, 248, 259, 270, 274, 277, 277, 291, 312, 322, 326, 330, 334, 350, 358, 360, 368, 374, 381, 391, 391, 397, 426, 434, 439, 457, 463, 463, 478, 488, 499, 550, 551, 551, 567, 570, 619, 624, 662, 670, 675, 676, 789, 829, 850, 855, 889, 905]}, "(0, ζ, 0)": {"ζ = 0": [0, 0, 0, 68, 106, 120, 129, 161, 161, 170, 182, 185, 186, 190, 195, 196, 207, 210, 214, 216, 225, 228, 241, 243, 246, 251, 259, 260, 283, 287, 292, 292, 309, 313, 331, 331, 339, 341, 356, 363, 364, 379, 380, 408, 413, 413, 416, 420, 429, 430, 452, 474, 484, 499, 507, 544, 552, 558, 560, 569, 576, 615, 636, 643, 679, 710, 787, 820, 850, 854, 891, 897], "ζ = 1/2*": [22, 48, 76, 78, 111, 117, 131, 154, 162, 169, 171, 182, 187, 193, 195, 205, 207, 207, 215, 220, 225, 231, 240, 240, 246, 249, 256, 258, 279, 281, 284, 295, 316, 316, 321, 332, 336, 345, 355, 363, 371, 371, 390, 397, 397, 407, 420, 430, 433, 440, 463, 466, 482, 499, 503, 538, 548, 560, 565, 572, 598, 621, 639, 654, 679, 698, 788, 825, 854, 854, 890, 901], "ζ = 1": [58, 61, 105, 111, 111, 123, 137, 139, 156, 158, 164, 175, 186, 192, 198, 205, 210, 214, 219, 221, 225, 232, 233, 237, 245, 248, 259, 270, 274, 277, 277, 291, 312, 322, 326, 330, 334, 350, 358, 360, 368, 374, 381, 391, 391, 397, 426, 434, 439, 457, 463, 463, 478, 488, 499, 550, 551, 551, 567, 570, 619, 624, 662, 670, 675, 676, 789, 829, 850, 855, 889, 905]}, "(0, 0, ζ)": {"ζ = 0": [0, 0, 0, 68, 106, 120, 129, 161, 161, 170, 182, 185, 186, 188, 195, 199, 204, 208, 211, 216, 225, 225, 239, 241, 245, 250, 259, 283, 284, 287, 292, 293, 313, 316, 331, 339, 339, 341, 356, 364, 379, 380, 403, 407, 408, 413, 416, 428, 429, 431, 451, 452, 475, 484, 499, 523, 544, 558, 569, 576, 615, 629, 632, 643, 679, 710, 820, 823, 846, 855, 880, 891], "ζ = 1/4*": [52, 56, 77, 82, 111, 120, 141, 147, 148, 170, 173, 174, 185, 186, 197, 198, 204, 208, 215, 217, 224, 225, 240, 244, 252, 261, 264, 271, 274, 289, 307, 308, 310, 319, 327, 329, 337, 349, 360, 361, 369, 381, 383, 389, 397, 413, 416, 423, 430, 440, 447, 459, 487, 492, 493, 503, 539, 548, 565, 587, 615, 616, 635, 652, 668, 704, 824, 831, 844, 848, 874, 887], "ζ = 1/2": [79, 79, 100, 100, 110, 110, 139, 139, 159, 159, 176, 176, 181, 181, 193, 193, 211, 211, 217, 217, 232, 232, 238, 238, 261, 261, 270, 270, 279, 279, 307, 307, 319, 319, 328, 328, 339, 339, 354, 354, 367, 367, 387, 387, 401, 401, 416, 416, 430, 430, 452, 452, 483, 483, 508, 508, 530, 530, 581, 581, 614, 614, 646, 646, 680, 680, 834, 834, 840, 840, 876, 876]}}, "density_of_states": {"bin_width_cm-1": 50, "percent_of_modes": [1, 4, 6, 11, 12, 9, 10, 9, 8, 6, 4, 4, 5, 3, 1, 0, 4, 4, 0]}, "mean_frequency_cm-1": 376, "mean_frequency_by_element_cm-1": {"Li": 266, "Nb": 244, "O": 440}, "debye_temperature_of_the_mean_frequency_K": 722, "widest_gap_cm-1": 73, "branch_groups": [{"branches": 66, "range_cm-1": [0, 714], "kinetic_energy_percent": {"O": 64, "Nb": 27}}, {"branches": 6, "range_cm-1": [787, 905], "kinetic_energy_percent": {"O": 93}}], "zero_point_energy_meV_per_atom": 70.0, "vibrational_free_energy_meV_per_atom": {"50 K": 70, "100 K": 69, "200 K": 61, "298 K": 46, "600 K": -36, "1000 K": -200}, "vibrational_entropy_J_per_K_mol_atoms": {"50 K": 0.9, "100 K": 3.9, "200 K": 11.4, "298 K": 18.1, "600 K": 32.9, "1000 K": 45.0}, "isochoric_heat_capacity_J_per_K_mol_atoms": {"50 K": 2.1, "100 K": 7.1, "200 K": 14.7, "298 K": 18.7, "600 K": 22.9, "1000 K": 24.2}, "isochoric_specific_heat_at_298_K_J_per_g_K": 0.543, "mean_on_site_force_constant_N_per_m": {"Li": 33, "Nb": 496, "O": 223}, "rms_displacement_along_one_axis_at_298_K_Å": null, "rms_displacement_along_one_axis_at_0_K_Å": null, "rms_displacement_by_axis_at_298_K_Å": null}, "structure": {"cell": {"a": 9.47, "b": 11.601, "c": 5.021, "beta": 90.96}, "sites": [["Li", "4e", 0, 0.1607, 0.25], ["Nb", "4e", 0, 0.6622, 0.25], ["Nb", "8f", 0.237, 0.0908, 0.7494], ["O", "8f", 0.1154, 0.197, 0.6016], ["O", "8f", 0.1182, 0.3202, 0.074], ["O", "8f", 0.1311, 0.4363, 0.5779], ["O", "8f", 0.1469, 0.0493, 0.0656]], "relaxed_in": "r²SCAN", "starting_structure": "a guess, made by putting other elements into another crystal's structure, and relaxing or resizing it with learned potentials"}, "ground_state": {"method": "r²SCAN", "program": "dft", "energy_above_hull_meV_per_atom": 0, "magnetic_order": "none"}, "notes_on_the_results": {"notes": ["No mode is imaginary at the wavevectors that were calculated. Between them the interpolation dips to 7i cm⁻¹ in a few modes, which is probably its own error. Calculated directly at q = (0, 1/4, 0), where it gave 7i, the lowest mode is 21 cm⁻¹.", "The zone's boundary is listed only where a wave doubles the cell. The softest mode there has 90% of its kinetic energy on Nb. Nb moves furthest.", "The displacements are unsettled and may be far off, and the sums at 50 to 200 K are less sure than the rest, since they rest on the longest waves, which the interpolation makes too soft.", "The dispersion's lines are in the reciprocal axes of the conventional cell, and run from Γ up to the wave that doubles the primitive cell. A point with * is interpolated, which is least sure for the lowest branches, and can make a real mode imaginary. At ζ = 0 the longitudinal modes have their shift for that direction. Here the interpolation may well make the lowest modes too soft."]}, "run_times": {"this_property": ["r²SCAN single point (24 atoms, 64 k-points): 25 s on 4 vCPUs (AMD EPYC).", "r²SCAN single point, 188 runs: from 10 s (24 atoms, 64 k-points) to 4.2 min (192 atoms, 15 k-points) on 16 vCPUs (AMD EPYC), summing to 2.4 h.", "r²SCAN DFPT permittivity and Born charges with their ground state (24 atoms, 36 k-points, further k-points of its own for the field's response): 18 s on 16 vCPUs (AMD EPYC).", "phonopy, phonon spectrum and thermal properties from given force constants (24 atoms): 26 s on 4 vCPUs (Intel Xeon).", "phonopy, phonon density of states from given force constants (24 atoms): 7 s on 4 vCPUs (Intel Xeon).", "phonopy, phonon dispersion from given force constants (24 atoms): 2 s on 4 vCPUs (Intel Xeon).", "Together these used 39 vCPU-hours."]}}